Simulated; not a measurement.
{"property": "nucleation of a metal on a surface: a small cluster, flat against heaped", "metal": "Cu", "atoms": 2, "substrate": "bare GaN(10-10)", "series": ["Cu clusters on bare GaN(10-10), by the number of atoms", "Clusters of 2 atoms on bare GaN(10-10), by the metal", "Clusters of 2 Cu atoms, by the substrate"], "slab": "The slab was cut from the bulk crystal, with 4 bilayers and a bare, relaxed back. The lowest 2 are held. Its cell has 96 atoms.", "method": "Plane-wave PAW DFT, with a dipole correction, a 2×2 k-mesh and 0.03 eV of Gaussian smearing, from which the energies are extrapolated to none. r²SCAN+rVV10 (cutoff 510 eV) chose the structures. PBEsol (510 eV) and rev-vdW-DF2 (510 eV) relaxed those again wherever they give a value, with no wider search. All are on r²SCAN+rVV10's lattice. HSE06+D3(BJ) (510 eV) gives single points on r²SCAN+rVV10's structures. In the DFT code each final energy had a search for lower electronic states with collinear spins, which doesn't try every magnetic order. There is no spin–orbit, zero-point or thermal term, and no vibrations were calculated. The free atom is in each method's lowest state, which needn't be the real atom's.", "search": "The learned potentials PET-MAD-S v1.6.0 and PET-OMat-S v1.0.0 (with D3) and a third one relaxed 350 random, grown and altered starts, and any that split or came within 4.3 Å of its periodic image was dropped. r²SCAN+rVV10 at 450 eV on a 1×1 k-mesh shifted off Γ began to relax 9 of their low structures, and went on with 3, of which 1 had the full settings. A potential also chose some of the relaxations' steps, but every structure here ends on DFT's own forces (at most 0.06 eV/Å, or 0.08 in the other relaxed methods).", "definitions": "A cluster is heaped if an atom sits on top of others, or stands over 1.2 Å above one and clearly further from the slab, so an upright one counts. Any other is called flat, and can be tilted, puckered or even three-dimensional. Either may be a saddle. One under which a bond of the slab has parted counts apart, as reacted. Reactions, alloying and defects weren't searched for. But for their difference, the energies are of the lower of flat and heaped, and a positive binding is a gain.", "known_errors": "This method missed our own marks against measurements. In r²SCAN+rVV10, dimers' binding on metals had a median error of 47% (0.09 eV; always guessing the measured median gives 34%), too strong in 6 of 14, with the right sign in 10 of 11 changes over 0.1 eV. Lone atoms' binding, nearly all on metals, had a median error of 26% (0.53 eV; always guessing the measured median gives 15%), too strong in 21 of 26, with the right sign in 48 of 62 changes over 0.1 eV. Whether the flat cluster of six is the lower gave the observed wetting in 50 of 59 pairs, and wrongly said 'wets' in 9 and 'does not wet' in 0, while guessing that metals alone are wetted gets 50. No nitride, silica or passivated face was among these. A search of twice the effort from another seed, on 25 random pairs of this sort, ended over 0.1 eV lower for 8 of 129 structures and as much higher for 1 (by at most 1.2 eV, or 11% of that one's binding against free atoms). It found 6 forms that the first hadn't, and missed 3. With a denser mesh (and a metal one layer thicker) or a wider sheet, the binding per atom of 12 clusters of four against free atoms moved by at most 0.09 eV (2%). Heaped less flat moved by at most 0.11 eV (10% of its mean size), but for one case whose new search missed the lowest heap, by 2.0 eV.", "note": "Its flat form's atoms differ in height by 1.0 Å, so that form isn't a level layer.", "energies_eV": {"binding per atom, against lone adatoms": {"r²SCAN+rVV10": 0.34, "PBEsol": 0.43, "rev-vdW-DF2": 0.39, "HSE06+D3(BJ)": 0.42}, "binding of the last atom, against a lone adatom": {"r²SCAN+rVV10": 0.68, "PBEsol": 0.86, "rev-vdW-DF2": 0.79, "HSE06+D3(BJ)": 0.84}, "energy per atom over the bulk metal": {"r²SCAN+rVV10": 1.26, "PBEsol": 1.26, "rev-vdW-DF2": 1.01}, "binding per atom, against free atoms": {"r²SCAN+rVV10": 2.88, "PBEsol": 2.82, "rev-vdW-DF2": 2.59, "HSE06+D3(BJ)": 2.56}}, "agreement_on_the_sign": {"binding per atom, against lone adatoms": "all 4 methods agree"}, "forms_not_found": {"heaped": "Of the heaped structures that r²SCAN+rVV10 followed, 1 became flat."}, "structures_in_r²SCAN+rVV10": {"surface_cell_ang": [[10.85, 0.0], [-4.94, 9.09]], "flat": {"shape": "a line", "raised_atoms": 0, "distances_between_neighbours_ang": [2.26], "each_atom's_nearest_in_the_slab_ang": ["Ga 2.37", "N 1.89"], "heights_over_the_clean_slab's_highest_atom_but_H_ang": [2.41, 1.46], "largest_move_of_a_slab_atom_but_H_ang": 0.31, "bader_charge_e": 0.22, "atoms'_Hirshfeld_moments_muB": [0.0, 0.0], "moment_of_the_cell_muB": 0.0, "highest_filled_and_lowest_empty_level_on_the_mesh_from_the_vacuum_eV": [-5.04, -3.34], "binding_within_the_cluster_lifted_off_and_frozen_eV": 2.23, "binding_of_that_frozen_cluster_to_the_slab_eV": 3.53, "distance_to_its_periodic_image_ang": 8.4, "atoms_from_its_middle_ang": ["Cu -0.45 0.92 0.48", "Cu 0.45 -0.92 -0.48"], "nearest_slab_atoms_ang": ["N 1.01 -2.02 -1.92", "Ga -0.56 0.89 -1.89", "Ga 2.12 -0.67 -2.78", "Ga -0.73 -2.21 -2.78", "N -1.46 2.54 -1.93", "N 1.16 1.01 -2.84", "N -1.61 -0.49 -2.84"]}}, "states_in_HSE06+D3(BJ)": {"flat": {"moment_of_the_cell_muB": 0.0, "highest_filled_and_lowest_empty_level_on_the_mesh_from_the_vacuum_eV": [-5.26, -2.82]}, "clean slab": {"band_edges_from_the_vacuum_on_a_2x2_mesh_through_Gamma_eV": [-6.27, -3.46]}}, "lone_adatom": {"binding_against_the_free_atom_eV": {"r²SCAN+rVV10": 2.54, "PBEsol": 2.39, "rev-vdW-DF2": 2.19, "HSE06+D3(BJ)": 2.15}, "in_r²SCAN+rVV10": {"each_atom's_nearest_in_the_slab_ang": ["N 1.90"], "heights_over_the_clean_slab's_highest_atom_but_H_ang": [1.43], "largest_move_of_a_slab_atom_but_H_ang": 0.34, "bader_charge_e": 0.22, "atoms'_Hirshfeld_moments_muB": [0.5], "moment_of_the_cell_muB": 1.0, "highest_filled_and_lowest_empty_level_on_the_mesh_from_the_vacuum_eV": [-4.88, -4.03]}}, "free_atom's_unpaired_electrons": {"r²SCAN+rVV10": 1.0, "PBEsol": 1.0, "rev-vdW-DF2": 1.0, "HSE06+D3(BJ)": 1.0}, "bulk_metal_cohesive_energy_eV": {"r²SCAN+rVV10": 4.14, "PBEsol": 4.08, "rev-vdW-DF2": 3.6}, "clean_slab_in_r²SCAN+rVV10": {"band_edges_from_the_vacuum_on_a_2x2_mesh_through_Gamma_eV": [-5.87, -3.91]}, "run_times": ["relaxations with a learned potential, and not DFT, 5 runs (97 to 98 atoms): 1 to 9 s each on one shared H100.", "search for a cluster's structures on the learned potential PET-MAD-S v1.6.0, 2 runs (97 to 98 atoms): 213 to 243 s each on 8 vCPUs (AMD EPYC, Intel Xeon).", "search for a cluster's structures on the learned potential PET-OMat-S v1.0.0, 2 runs (97 to 98 atoms): 154 to 320 s each on 8 vCPUs (AMD EPYC).", "r²SCAN+rVV10 points of a first look at a cluster, in the DFT code, 8 runs (97 to 98 atoms): 104 to 209 s each on 8 vCPUs (AMD EPYC).", "r²SCAN+rVV10 points of a first look at a cluster (first steps chosen on PET-MAD-S v1.6.0, corrected to them), in the DFT code, 3 runs (97 to 98 atoms): 137 to 166 s each on 8 vCPUs (AMD EPYC).", "r²SCAN+rVV10 points of a first look at a cluster (first steps chosen on PET-OMat-S v1.0.0, corrected to them), in the DFT code, 6 runs (97 to 98 atoms): 140 to 293 s each on 8 vCPUs (AMD EPYC).", "r²SCAN+rVV10 points that relax a cluster (first steps chosen on PET-OMat-S v1.0.0, corrected to them), in the DFT code, 5 runs (97 to 98 atoms): 49 to 316 s each on 8 vCPUs (AMD EPYC).", "r²SCAN+rVV10 points that relax a cluster, with the search for lower states (first steps chosen on PET-OMat-S v1.0.0, corrected to them), in the DFT code, 2 runs (97 to 98 atoms): 229 to 371 s each on 16 vCPUs (AMD EPYC).", "PBEsol points that relax a cluster, with the search for lower states (first steps chosen on PET-OMat-S v1.0.0, corrected to them), in the DFT code, 2 runs (97 to 98 atoms): 124 to 170 s each on 16 vCPUs (AMD EPYC).", "rev-vdW-DF2 points that relax a cluster, with the search for lower states (first steps chosen on PET-OMat-S v1.0.0, corrected to them), in the DFT code, 2 runs (97 to 98 atoms): 187 to 332 s each on 16 vCPUs (AMD EPYC).", "HSE06+D3(BJ) single point of a cluster on its slab, with the search for lower states, in the DFT code, 2 runs (97 to 98 atoms): 39 to 44 s each on one H200.", "r²SCAN+rVV10 single points of a cluster lifted off its slab, with the search for lower states, in the DFT code (2 atoms): 51 s on 8 vCPUs (Intel Xeon).", "r²SCAN+rVV10 relaxation of a clean slab (96 atoms): 117 s on 16 vCPUs (AMD EPYC).", "test of whether clusters break a slab's bonds, on the learned potential PET-MAD-S v1.6.0 (100 atoms): 89 s on 4 vCPUs (Intel Xeon).", "test of whether clusters break a slab's bonds, on the learned potential PET-OMat-S v1.0.0 (100 atoms): 98 s on 4 vCPUs (AMD EPYC).", "drawing of a cluster's random starts, 14 runs (97 to 102 atoms): 1 to 3 s each on 4 vCPUs (AMD EPYC).", "r²SCAN+rVV10 points that relax a cluster, in the DFT code (97 atoms): 80 s on 8 vCPUs (AMD EPYC).", "r²SCAN+rVV10 points that relax a cluster (first steps chosen on PET-MAD-S v1.6.0, corrected to them), in the DFT code (97 atoms): 281 s on 8 vCPUs (AMD EPYC).", "PBEsol relaxation of a clean slab, 2 runs (96 atoms): 19 to 77 s each on 16 vCPUs (AMD EPYC).", "rev-vdW-DF2 relaxation of a clean slab, 2 runs (96 atoms): 31 to 127 s each on 16 vCPUs (AMD EPYC).", "r²SCAN+rVV10 single point of a clean slab, with the search for lower states, in the DFT code (96 atoms): 79 s on 16 vCPUs (AMD EPYC).", "r²SCAN+rVV10 states of a free atom in the DFT code (1 atoms): 30 s on 8 vCPUs (AMD EPYC).", "r²SCAN+rVV10 relaxation of a bulk metal in the DFT code (1 atoms): 10 s on 8 vCPUs (AMD EPYC).", "r²SCAN+rVV10 single point of a clean slab, for its band edges, in the DFT code (96 atoms): 9 s on one H200.", "PBEsol single point of a clean slab, with the search for lower states, in the DFT code (96 atoms): 59 s on 16 vCPUs (AMD EPYC).", "PBEsol states of a free atom in the DFT code (1 atoms): 11 s on 8 vCPUs (AMD EPYC).", "PBEsol relaxation of a bulk metal in the DFT code (1 atoms): 8 s on 8 vCPUs (AMD EPYC).", "rev-vdW-DF2 single point of a clean slab, with the search for lower states, in the DFT code (96 atoms): 70 s on 16 vCPUs (AMD EPYC).", "rev-vdW-DF2 states of a free atom in the DFT code (1 atoms): 20 s on 8 vCPUs (AMD EPYC).", "rev-vdW-DF2 relaxation of a bulk metal in the DFT code (1 atoms): 8 s on 8 vCPUs (AMD EPYC).", "HSE06+D3(BJ) single point of a clean slab, with the search for lower states, in the DFT code (96 atoms): 40 s on one H100.", "HSE06+D3(BJ) states of a free atom in the DFT code (1 atoms): 29 s on 8 vCPUs (AMD EPYC).", "HSE06+D3(BJ) single point of a clean slab, for its band edges, in the DFT code (96 atoms): 11 s on one H100."]}